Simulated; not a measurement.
{"series": "Wet etching by H₃O⁺ (hydrolysis), with 6 further water molecules: In(OH)₂(H₂O) bound to an element of group V", "what_changes": "the group that leaves", "about": "These values are gathered from the members' own records, and the series may have further members that aren't given here. A pair of members is compared in the methods that have both. The methods disagree on it if two put it in opposite orders, each by more than any stated margin, and it's otherwise too close to tell if one is within that margin. Signs are counted likewise. A percentage is null where the mean size is within the margin. Agreement between methods doesn't show that they're right.", "quantities": [{"quantity": "the free-energy barrier at 25 °C, in kJ/mol, as the largest rise from the separate reactants, their complex or an intermediate", "methods_and_checks": ["Each cluster is a free molecule, whose name gives the bond that breaks after a dash, or as atoms 1 and 2 of its SMILES, and one step's rate isn't a film's etch rate. The functionals' values are def2-TZVPD single points by PySCF 2.15.1, in SMD water unless another continuum is named, on B3LYP-D4's structures, which a learned potential proposed, and with B3LYP-D4's vibrations. Any CCSD(T) is Psi4 1.11's DLPNO, with MP2's correction to the basis limit and ωB97M-V's solvation. The separate reactants are the cluster alone, and the etchant with its waters, each at 1 mol/L but for water, which is pure. Every method's barrier is along the path whose top is the lowest found by ωB97M-V, though it may start from a minimum beside that path, and every method's highest free energy is on that same path, which needn't be the lowest by the other methods. These calculations missed their check against measurements. ωB97M-V's barriers are 13 kJ/mol (17%) off on average for molecules in water, and order 49 of 53 clearly different pairs rightly, but its differences are about as far off as the measured ones are large. Against films' etch rates it's 27 kJ/mol (30%) off for Si, Ge and their compounds, and 44 (54%) too low for metals' oxides. It orders only 24 of 35 clear pairs of films rightly, and wrongly makes nitride faster than silica in dilute HF, and Ge slower than Si in H₂O₂.", "A metal starts with at most four neighbours here, fewer than it has in many solids, and so may react far more easily than its film. Its levels include its uptake of water, which is taken to be fast, so they aren't like for like with a nonmetal's. It can take up only the case's own few waters, which it shares with any second metal, so it may still have too few.", "Water's own path also runs in such a bath, so a barrier above water's doesn't mean that this etchant slows the step."], "members": [{"member": "In(OH)₂(H₂O)–PH₂", "note": "Hydrolysis.", "ωB97M-V": 88.0, "PBE0-D3(BJ)": 67.4, "r²SCAN-D4": 71.8, "LC-ωPBE-D3(BJ)": 65.0, "ωB97M-V in C-PCM": 94.8}, {"member": "In(OH)₂(H₂O)–AsH₂", "note": "Hydrolysis. Its record lists a doubt.", "ωB97M-V": 94.6, "PBE0-D3(BJ)": 83.9, "r²SCAN-D4": 80.4, "LC-ωPBE-D3(BJ)": 74.2, "ωB97M-V in C-PCM": 109.7}], "agreement": {"margin": 4.0, "all methods": {"on_each_member's_sign": {"agree": 2, "disagree": 0}, "on_each_pair's_order": {"agree": 1, "disagree": 0}}, "PBE0-D3(BJ) against ωB97M-V": {"on_each_member's_sign": {"agree": 2, "disagree": 0}, "on_each_pair's_order": {"agree": 1, "disagree": 0}, "mean_difference": -15.6, "mean_absolute_difference_as_percent_of_the_mean_size": 17.1, "mean_absolute_difference_in_changes_between_members_as_percent_of_their_mean_size": 150.0}, "r²SCAN-D4 against ωB97M-V": {"on_each_member's_sign": {"agree": 2, "disagree": 0}, "on_each_pair's_order": {"agree": 1, "disagree": 0}, "mean_difference": -15.2, "mean_absolute_difference_as_percent_of_the_mean_size": 16.6, "mean_absolute_difference_in_changes_between_members_as_percent_of_their_mean_size": 30.3}, "LC-ωPBE-D3(BJ) against ωB97M-V": {"on_each_member's_sign": {"agree": 2, "disagree": 0}, "on_each_pair's_order": {"agree": 1, "disagree": 0}, "mean_difference": -21.7, "mean_absolute_difference_as_percent_of_the_mean_size": 23.8, "mean_absolute_difference_in_changes_between_members_as_percent_of_their_mean_size": 39.4}, "ωB97M-V in C-PCM against ωB97M-V": {"on_each_member's_sign": {"agree": 2, "disagree": 0}, "on_each_pair's_order": {"agree": 1, "disagree": 0}, "mean_difference": 11.0, "mean_absolute_difference_as_percent_of_the_mean_size": 12.0, "mean_absolute_difference_in_changes_between_members_as_percent_of_their_mean_size": 125.8}}}, {"quantity": "the path's highest free energy above the separate reactants at 25 °C, in kJ/mol", "methods_and_checks": ["Each cluster is a free molecule, whose name gives the bond that breaks after a dash, or as atoms 1 and 2 of its SMILES, and one step's rate isn't a film's etch rate. The functionals' values are def2-TZVPD single points by PySCF 2.15.1, in SMD water unless another continuum is named, on B3LYP-D4's structures, which a learned potential proposed, and with B3LYP-D4's vibrations. Any CCSD(T) is Psi4 1.11's DLPNO, with MP2's correction to the basis limit and ωB97M-V's solvation. The separate reactants are the cluster alone, and the etchant with its waters, each at 1 mol/L but for water, which is pure. Every method's barrier is along the path whose top is the lowest found by ωB97M-V, though it may start from a minimum beside that path, and every method's highest free energy is on that same path, which needn't be the lowest by the other methods. These calculations missed their check against measurements. ωB97M-V's barriers are 13 kJ/mol (17%) off on average for molecules in water, and order 49 of 53 clearly different pairs rightly, but its differences are about as far off as the measured ones are large. Against films' etch rates it's 27 kJ/mol (30%) off for Si, Ge and their compounds, and 44 (54%) too low for metals' oxides. It orders only 24 of 35 clear pairs of films rightly, and wrongly makes nitride faster than silica in dilute HF, and Ge slower than Si in H₂O₂.", "A metal starts with at most four neighbours here, fewer than it has in many solids, and so may react far more easily than its film. Its levels include its uptake of water, which is taken to be fast, so they aren't like for like with a nonmetal's. It can take up only the case's own few waters, which it shares with any second metal, so it may still have too few.", "Water's own path also runs in such a bath, so a barrier above water's doesn't mean that this etchant slows the step."], "members": [{"member": "In(OH)₂(H₂O)–PH₂", "ωB97M-V": 42.1, "PBE0-D3(BJ)": 29.0, "r²SCAN-D4": 20.0, "LC-ωPBE-D3(BJ)": 30.5, "ωB97M-V in C-PCM": 28.8}, {"member": "In(OH)₂(H₂O)–AsH₂", "ωB97M-V": 46.9, "PBE0-D3(BJ)": 36.2, "r²SCAN-D4": 26.6, "LC-ωPBE-D3(BJ)": 34.8, "ωB97M-V in C-PCM": 45.0}], "agreement": {"margin": 4.0, "all methods": {"on_each_member's_sign": {"agree": 2, "disagree": 0}, "on_each_pair's_order": {"agree": 1, "disagree": 0}}, "PBE0-D3(BJ) against ωB97M-V": {"on_each_member's_sign": {"agree": 2, "disagree": 0}, "on_each_pair's_order": {"agree": 1, "disagree": 0}, "mean_difference": -11.9, "mean_absolute_difference_as_percent_of_the_mean_size": 26.7, "mean_absolute_difference_in_changes_between_members_as_percent_of_their_mean_size": 50.0}, "r²SCAN-D4 against ωB97M-V": {"on_each_member's_sign": {"agree": 2, "disagree": 0}, "on_each_pair's_order": {"agree": 1, "disagree": 0}, "mean_difference": -21.2, "mean_absolute_difference_as_percent_of_the_mean_size": 47.6, "mean_absolute_difference_in_changes_between_members_as_percent_of_their_mean_size": 37.5}, "LC-ωPBE-D3(BJ) against ωB97M-V": {"on_each_member's_sign": {"agree": 2, "disagree": 0}, "on_each_pair's_order": {"agree": 1, "disagree": 0}, "mean_difference": -11.9, "mean_absolute_difference_as_percent_of_the_mean_size": 26.6, "mean_absolute_difference_in_changes_between_members_as_percent_of_their_mean_size": 10.4}, "ωB97M-V in C-PCM against ωB97M-V": {"on_each_member's_sign": {"agree": 2, "disagree": 0}, "on_each_pair's_order": {"agree": 1, "disagree": 0}, "mean_difference": -7.6, "mean_absolute_difference_as_percent_of_the_mean_size": 17.1, "mean_absolute_difference_in_changes_between_members_as_percent_of_their_mean_size": 237.5}}}]}